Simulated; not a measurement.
{"formula": "La2Ge5", "space_group": "Cmmm", "property": "orbital make-up of the electronic states", "method": {"name": "r²SCAN, with Löwdin's projections of the states", "program": "our DFT code", "known_error": "In our tests on 61 crystals, our DFT code and VASP agreed within 0.05 eV on a centre and 1 point on a share nine times in ten, but another choice of orbitals often changes a share by 10 to 60% of itself, and typically moves a centre by 0.1 eV, or by 0.3 for an early metal's d and 0.7 for a metal's p."}, "notes": ["Our DFT code projects the states on free atoms' orbitals, made orthogonal by Löwdin's method, and our own script averages over energy, so counts and shares are approximate.", "A shell's centre is the mean energy of the middle 80% of its filled states, over all its element's atoms, and its marks are the means around their 10% and 90% points. Its count includes its share of the bonds, so a formally empty shell has one too.", "Energies are from the Fermi level, and states are counted down to −12 eV, or −17 for La 5d, Ge 4s and Ge 4p. A shell may have gaps between its marks, so its centre is a mean and needn't be a level. Weight in a distant band can pull a mark far out, and the centre too.", "Densities of states are of both spins, and are converged to about 5%, except beside narrow peaks and in dips. Those at the Fermi level are averaged over about 0.1 eV, so beside a steep edge they take in its tail.", "The rest of the states lies in shells that aren't named, such as most elements' outer s, or in no orbital, as between the atoms. Most metals' empty p shells aren't projected on, so their neighbours' counts and shares take in part of that weight.", "The d shell of La is wide enough to take in part of the neighbours' states, so its weight in the filled states and at the Fermi level can be too high.", "The f shell of La is empty in the free atom, so its count is mixed in from other states, and its weight in the filled states and at the Fermi level depends much on the projection."], "values": {"filled_shells": {"La 5d": {"electrons_per_atom": 2.2, "centre_eV": -2.53, "lower_mark_eV": -8.1, "upper_mark_eV": -0.5}, "La 4f": {"electrons_per_atom": 0.2, "centre_eV": -1.56, "lower_mark_eV": -5.5, "upper_mark_eV": -0.3}, "Ge 4s": {"electrons_per_atom": 1.4, "centre_eV": -8.02, "lower_mark_eV": -11.2, "upper_mark_eV": -3.7}, "Ge 4p": {"electrons_per_atom": 2.6, "centre_eV": -2.79, "lower_mark_eV": -8.0, "upper_mark_eV": -0.7}}, "states_at_the_fermi_level_per_eV_per_atom": 0.29, "mean_states_per_eV_per_atom_in_ranges_from_the_fermi_level": {"−1.5 to 0 eV": 0.55, "−0.3 to 0 eV": 0.33, "0 to 0.3 eV": 0.3, "0 to 1.5 eV": 0.45}, "shares_at_the_fermi_level_percent": {"Ge 4p": 55, "La 5d": 29, "Ge 4s": 7, "La 4f": 7, "the rest": 3}, "states_at_the_fermi_level_per_eV_per_atom_of_its_element": {"La 5d": 0.3, "La 4f": 0.068, "Ge 4s": 0.03, "Ge 4p": 0.22}}, "structure": {"cell": {"a": 4.065, "b": 38.289, "c": 4.261}, "sites": [["La", "4i", 0, 0.2987, 0], ["La", "4i", 0, 0.4376, 0], ["Ge", "2a", 0, 0, 0], ["Ge", "2c", 0.5, 0, 0.5], ["Ge", "4i", 0, 0.1357, 0], ["Ge", "4j", 0, 0.0942, 0.5], ["Ge", "4j", 0, 0.2302, 0.5], ["Ge", "4j", 0, 0.3622, 0.5]], "relaxed_in": "r²SCAN", "starting_structure": "a guess, made by putting other elements into another crystal's structure, and relaxing or resizing it with learned potentials"}, "ground_state": {"method": "r²SCAN", "program": "our DFT code", "energy_above_hull_meV_per_atom": 93, "magnetic_order": "none"}, "notes_on_the_results": {"notes": ["Within 1.5 eV of the Fermi level the density of states, per eV and atom and averaged over about 0.1 eV, is highest (0.77) at the upper end of that range. Within 1.5 eV of the Fermi level it is lowest (0.29) at +0.10 eV."]}, "run_times": {"this_property": ["Our DFT code, r²SCAN single point with density of states (14 atoms, 648 k-points, 16×16×16 k-mesh for the density of states): 3.5 min on 16 vCPUs (Intel Xeon)."]}}